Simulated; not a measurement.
{"formula": "Pt2IrTe6", "space_group": "P-31m", "property": "orbital make-up of the electronic states", "method": {"name": "r²SCAN+rVV10, with Löwdin's projections of the states", "program": "our DFT code", "known_error": "In our tests on 61 crystals, our DFT code and VASP agreed within 0.05 eV on a centre and 1 point on a share nine times in ten, but another choice of orbitals often changes a share by 10 to 60% of itself, and typically moves a centre by 0.1 eV, or by 0.3 for an early metal's d and 0.7 for a metal's p."}, "notes": ["Our DFT code projects the states on free atoms' orbitals, made orthogonal by Löwdin's method, and our own script averages over energy, so counts and shares are approximate.", "A shell's centre is the mean energy of the middle 80% of its filled states, over all its element's atoms, and its marks are the means around their 10% and 90% points. Its count includes its share of the bonds, so a formally empty shell has one too.", "Energies are from the Fermi level, and states are counted down to −12 eV, or −17 for Te 5s and Te 5p. A shell may have gaps between its marks, so its centre is a mean and needn't be a level. Weight in a distant band can pull a mark far out, and the centre too.", "Densities of states are of both spins, and are converged to about 5%, except beside narrow peaks and in dips. Those at the Fermi level are averaged over about 0.1 eV, so beside a steep edge they take in its tail.", "The rest of the states lies in shells that aren't named, such as most elements' outer s, or in no orbital, as between the atoms. Most metals' empty p shells aren't projected on, so their neighbours' counts and shares take in part of that weight.", "These states are calculated without spin–orbit coupling, which would split Ir 5d, Pt 5d and Te 5p."], "structure": {"cell": {"a": 6.959, "c": 5.299}, "sites": [["Pt", "2c", "1/3", "2/3", 0], ["Ir", "1a", 0, 0, 0], ["Te", "6k", 0.3285, 0, 0.2544]], "relaxed_in": "r²SCAN+rVV10", "starting_structure": "a guess, made by putting other elements into another crystal's structure, and relaxing or resizing it with learned potentials"}, "values": {"filled_shells": {"Pt 5d": {"electrons_per_atom": 8.8, "centre_eV": -4.09, "lower_mark_eV": -5.8, "upper_mark_eV": -2.3}, "Ir 5d": {"electrons_per_atom": 8.1, "centre_eV": -2.99, "lower_mark_eV": -5.4, "upper_mark_eV": -1.2}, "Te 5s": {"electrons_per_atom": 1.9, "centre_eV": -11.82, "lower_mark_eV": -13.2, "upper_mark_eV": -6.8}, "Te 5p": {"electrons_per_atom": 4.1, "centre_eV": -3.68, "lower_mark_eV": -6.3, "upper_mark_eV": -0.9}}, "states_at_the_fermi_level_per_eV_per_atom": 0.18, "mean_states_per_eV_per_atom_in_ranges_from_the_fermi_level": {"−1.5 to 0 eV": 0.54, "−0.3 to 0 eV": 0.21, "0 to 0.3 eV": 0.2, "0 to 1.5 eV": 0.38}, "shares_at_the_fermi_level_percent": {"Te 5p": 74, "Pt 5d": 10, "Ir 5d": 8, "Te 5s": 3, "the rest": 6}, "states_at_the_fermi_level_per_eV_per_atom_of_its_element": {"Pt 5d": 0.077, "Ir 5d": 0.12, "Te 5s": 0.008, "Te 5p": 0.19}}, "ground_state": {"method": "r²SCAN+rVV10", "program": "our DFT code", "energy_above_hull_meV_per_atom": 0, "magnetic_order": "none"}, "notes_on_the_results": {"notes": ["Within 1.5 eV of the Fermi level the density of states, per eV and atom and averaged over about 0.1 eV, is highest (0.89) at −1.35 eV. Within 1.5 eV of the Fermi level it is lowest (0.18) at +0.05 eV."]}, "run_times": {"this_property": ["Our DFT code, r²SCAN+rVV10 single point with density of states (9 atoms, 252 k-points, 1,573-point k-mesh for the density of states): 25 s on 16 vCPUs (AMD EPYC)."]}}